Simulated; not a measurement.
{"material": "I-4 Cu₂ZnGeTe₄(001) on Im-3 IrAs₃(100)", "family": "junctions of semiconductors and insulators", "design": {"substrate": "IrAs3", "film": "Cu2ZnGeTe4", "fit": 1}, "method": "One abrupt interface between two stoichiometric slabs in vacuum, at 0 K, with the film strained to the substrate. Indices are on the axes of each space group's standard setting. Each crystal was relaxed beforehand in r²SCAN+rVV10 in VASP. The learned potential PET-MAD ranked its faces and endings, and with D3 chose the arrangement, and but for magnetic metals and some other magnets set the film's thinning and inner displacements and each slab's far face, which DFT holds as they are. r²SCAN+rVV10 in our DFT code (PAW, 480 eV, dipole correction) relaxed up to 6 Å on each side of the interface, and the same atoms of each slab alone, for up to three pairs of endings. The values are those of the pair with the highest work of separation less the cost of its two cuts, which is the potential's less what the bare slabs gain in DFT. That pair's bare film is then compared, by its shape, with a table, made once beforehand, of the substrates that this library's calculations relaxed for the same cut of its face. Here the most like of them lies clearly above the lowest in a cell that tiles this one, of those with no more paired anions. So the film is also started from that lowest slab, strained to fit, and relaxed and run in the same way as the search's. It ends 0.06 J/m² lower, so the work of separation, the film's bare levels and the dipole are that film's. The field that carries the film's band edges to the interface in the joined cell is still fitted with the search's own film. Band edges are those of the unstrained bulk crystals in HSE06, plus any spin–orbit shift, lined up by the atoms' potentials in each slab's middle, and followed to the interface along any field there. The spin–orbit shifts of Cu₂ZnGeTe₄ are HSE06's own, on that build. They're how far the whole zone's edges move, against the mean potential, when the coupling is turned on. The spin–orbit shifts of IrAs₃ are from r²SCAN in VASP.", "check_against_measurements": {"summary": "The valence offsets were compared with published measurements on 103 pairs, whatever face was measured, and the conduction offsets on 40, many of them derived from measured gaps. They were 0.91 and 0.93 eV off (root mean square). Half of the valence offsets were within 0.38 eV, but 19 missed by over 1 eV, and the worst by 3.9 eV. Sorted afterwards, those with a face that is said to be made neutral by a partly filled plane, or with a warning of a field, did no better than predicting no change, and those with a gap of over 6 eV were about 1.2 eV off. The work and the dipole are unchecked. About a fifth of the library was added after this comparison: most of its magnets, ordered alloys and semimetals, every crystal of over 24 atoms, and those with Pr, Nd or a noble gas.", "properties": {"valence offset": {"bar": "missed, with a mean error in a change of 0.92 eV, against a bar of 0.35 and 1.76 for predicting no change", "least_change_taken_as_resolved": "0.95 eV"}, "conduction offset": {"bar": "missed, with a mean error in a change of 0.70 eV, against a bar of 0.35 and 1.42 for predicting no change", "least_change_taken_as_resolved": "0.95 eV"}}}, "known_limit": "Our DFT code often warns that a k-mesh, which is shifted off Γ, lacks the crystal's symmetry. For 107 bulk crystals with that warning, the HSE06 gaps were within 0.1 eV of VASP's. Its effect on the slabs is untested.", "warnings": ["Nothing tests how far the two crystals would react in time, or whether this interface could be grown. Other faces, endings or oxygen contents can give very different values."], "caution": "Some of these results are doubtful; see the notes after them.", "substrate": {"formula": "IrAs3", "space_group": "Im-3", "lattice_lengths_A": [8.492, 8.492, 8.492], "face": "(100)", "cells_in_the_ending": 1, "outer_planes_before_relaxing": "As₂, As₄ at 1.3 Å, Ir₄ at 2.1 Å, As₄ at 3.0 Å (the cut goes through a plane of As₄, and leaves it partly filled, with As₂)", "on_the_relaxed_bare_face": "each element's outermost atom lies at a depth of 0.0 Å for As and 2.1 Å for Ir", "hse06_gap_eV": 0.73, "r2scan_rvv10_gap_without_spin_orbit_coupling_eV": 0.4, "spin_orbit_coupling_included": true, "bare_ionisation_energy_eV": 5.03, "bare_electron_affinity_eV": 4.31}, "film": {"formula": "Cu2ZnGeTe4", "space_group": "I-4", "lattice_lengths_A": [5.994, 5.994, 11.93], "face": "(001)", "cells_in_the_ending": 2, "outer_planes_before_relaxing": "CuGe, Te₄ at 1.5 Å, Cu₂Zn₂ at 3.0 Å", "on_the_relaxed_bare_face": "each element's outermost atom lies at a depth of 0.0 Å for Ge, 0.8 Å for Te, 1.9 Å for Cu and 2.4 Å for Zn", "note": "The lattice lengths are the unstrained crystal's, and the bare levels the strained film's.", "hse06_gap_eV": 0.33, "r2scan_rvv10_gap_without_spin_orbit_coupling_eV": 0.04, "spin_orbit_coupling_included": true, "bare_ionisation_energy_eV": 4.85, "bare_electron_affinity_eV": 4.52}, "fit": "2 cells of Cu₂ZnGeTe₄(001) on 1 of IrAs₃(100), with [110] along [001], in 72.1 Å² and 160 atoms; the film is strained by +0.2% and +0.2% in the plane and −0.2% along its normal", "values": {"valence_offset_eV": -0.55, "conduction_offset_eV": -0.96, "work_of_separation_J_per_m2": 1.16, "shortest_distance_across_A": 2.43, "interface_dipole_eV": -0.74, "alignment": "a broken gap (type III), with the lower conduction edge in Cu₂ZnGeTe₄ and the higher valence edge in IrAs₃"}, "standard_errors": {"valence_offset_eV": 0.2, "conduction_offset_eV": 0.2, "interface_dipole_eV": 0.2}, "definitions": {"valence_offset_eV": "The film's valence edge less the substrate's.", "conduction_offset_eV": "The film's conduction edge less the substrate's.", "work_of_separation_J_per_m2": "The energy to part the interface into two relaxed slabs, with the film still strained.", "shortest_distance_across_A": "The shortest distance between an atom of the substrate and one of the film.", "interface_dipole_eV": "How far joining raises the film's levels against the substrate's, from where a common vacuum level puts them.", "standard_errors": "Rough allowances for tied endings, a field in a slab, charge in r²SCAN's bands or a semimetal's gap on the k-mesh. They aren't statistical, and leave out the method's own error."}, "search": ["the learned potential PET-MAD, with D3's dispersion, relaxed 32 placings, and has a work of separation of 1.18 J/m² for this one, against its own bare slabs", "IrAs₃ ends, before relaxing and in one cell of its face, in As₂, As₄ at 1.3 Å, Ir₄ at 2.1 Å, As₄ at 3.0 Å (the cut goes through a plane of As₄, and leaves it partly filled, with As₂)", "Cu₂ZnGeTe₄(001) is made neutral by a partly filled outer plane, and ends, before relaxing and in 2 cells of its face, in CuGe, Te₄ at 1.5 Å, Cu₂Zn₂ at 3.0 Å"], "other_endings": [], "bonding": "shortest distance across 2.43 Å (Ge–Ir, the film's atom first); contacts within 1.17 times their covalent radii and 0.7 Å of both atoms' shortest: Ge–Ir 1.4 per nm² at 2.43 Å, Cu–As 1.4 per nm² at 2.53 Å, Cu–Ir 1.4 per nm² at 2.63 Å, Te–As 5.5 per nm² at 2.67–2.86 Å", "structure": {"cell_A": [[8.492, 0.0, 0.0], [0.0, 8.492, 0.0], [0.0, 0.0, 61.44]], "symbols": "As As As As As As Ir Ir Ir Ir As As As As As As As As As As As As Ir Ir Ir Ir As As As As As As As As As As As As Ir Ir Ir Ir As As As As As As As As As As As As Ir Ir Ir Ir As As As As As As As As As As As As Ir Ir Ir Ir As As As As As As As As As As As As Ir Ir Ir Ir As As As As As As Cu Ge Te Te Te Te Cu Zn Cu Zn Te Te Te Te Cu Ge Cu Ge Te Te Te Te Cu Zn Cu Zn Te Te Te Te Cu Ge Cu Ge Te Te Te Te Cu Zn Cu Zn Te Te Te Te Cu Ge Cu Ge Te Te Te Te Cu Zn Cu Zn Te Te Te Te Cu Ge", "substrate_atoms": 96, "positions_from_the_learned_potential_A": [[7.37, 2.92, 6.59], [1.12, 2.93, 6.59], [3.05, 8.48, 7.94], [5.44, 8.48, 7.94], [4.24, 5.4, 8.24], [4.24, 3.11, 8.33], [2.17, 6.41, 8.83], [6.36, 2.11, 8.73], [6.32, 6.41, 8.83], [2.13, 2.11, 8.73], [8.49, 7.28, 9.54], [8.49, 1.24, 9.54], [1.26, 4.26, 9.56], [7.23, 4.26, 9.55], [3.0, 7.23, 10.87], [5.48, 1.28, 10.86], [5.49, 7.22, 10.87], [3.01, 1.28, 10.86], [7.21, 4.24, 12.04], [1.28, 4.24, 12.04], [0.0, 1.23, 12.13], [0.0, 7.26, 12.13], [6.37, 2.12, 12.96], [2.12, 6.37, 12.96], [2.12, 2.12, 12.96], [6.37, 6.37, 12.96], [4.25, 3.01, 13.79], [4.25, 5.48, 13.79], [5.54, 0.0, 13.85], [2.95, 0.0, 13.85], [7.26, 2.95, 15.08], [1.23, 5.54, 15.08], [1.23, 2.95, 15.08], [7.26, 5.54, 15.08], [2.95, 0.0, 16.31], [5.54, 0.0, 16.31], [4.25, 5.48, 16.37], [4.25, 3.01, 16.37], [2.12, 6.37, 17.2], [6.37, 2.12, 17.2], [6.37, 6.37, 17.2], [2.12, 2.12, 17.2], [0.0, 7.26, 18.03], [0.0, 1.23, 18.03], [1.29, 4.25, 18.09], [7.2, 4.25, 18.09], [3.01, 7.2, 19.33], [5.48, 1.29, 19.33], [5.48, 7.2, 19.33], [3.01, 1.29, 19.33], [7.2, 4.25, 20.56], [1.29, 4.25, 20.56], [0.0, 1.23, 20.62], [0.0, 7.26, 20.62], [6.37, 2.12, 21.45], [2.12, 6.37, 21.45], [2.12, 2.12, 21.45], [6.37, 6.37, 21.45], [4.25, 3.01, 22.28], [4.25, 5.48, 22.28], [5.54, 0.0, 22.34], [2.95, 8.49, 22.34], [7.26, 2.95, 23.57], [1.23, 5.54, 23.57], [1.23, 2.95, 23.57], [7.26, 5.54, 23.57], [2.95, 0.0, 24.81], [5.54, 0.0, 24.81], [4.25, 5.48, 24.87], [4.25, 3.01, 24.87], [2.12, 6.37, 25.7], [6.37, 2.12, 25.7], [6.37, 6.37, 25.7], [2.12, 2.12, 25.7], [0.0, 7.26, 26.5], [8.49, 1.22, 26.48], [1.28, 4.25, 26.62], [7.2, 4.25, 26.63], [3.02, 7.2, 27.8], [5.49, 1.26, 27.79], [5.49, 7.2, 27.81], [3.04, 1.26, 27.76], [7.24, 4.25, 29.14], [1.28, 4.26, 29.11], [0.03, 1.23, 29.03], [0.01, 7.28, 29.09], [6.39, 2.09, 29.91], [2.14, 6.41, 29.95], [2.17, 2.11, 29.79], [6.39, 6.41, 29.98], [4.27, 3.11, 30.34], [4.27, 5.39, 30.4], [5.49, 0.04, 30.83], [2.96, 0.08, 30.78], [1.3, 5.96, 32.18], [7.26, 6.13, 32.25], [6.45, 6.95, 53.73], [2.41, 7.77, 54.85], [4.96, 1.77, 54.51], [4.36, 5.92, 54.75], [0.24, 6.1, 54.54], [7.79, 2.0, 54.53], [4.23, 8.14, 53.12], [4.29, 3.87, 53.03], [8.48, 3.98, 53.04], [8.42, 8.41, 53.04], [6.44, 3.98, 51.49], [2.09, 4.01, 51.58], [2.12, 8.19, 51.58], [6.24, 8.27, 51.45], [6.38, 1.87, 50.01], [2.13, 1.87, 50.01], [2.13, 6.12, 50.01], [6.38, 6.12, 50.01], [4.22, 6.07, 48.51], [4.3, 1.92, 48.51], [8.46, 1.83, 48.51], [0.05, 6.17, 48.51], [4.26, 4.0, 47.04], [4.26, 8.24, 47.04], [0.01, 8.24, 47.04], [0.01, 4.0, 47.04], [6.43, 8.2, 45.57], [2.1, 8.28, 45.57], [2.18, 3.95, 45.57], [6.34, 4.03, 45.57], [6.38, 6.12, 44.06], [2.13, 6.12, 44.06], [2.13, 1.87, 44.06], [6.38, 1.87, 44.06], [4.22, 1.83, 42.56], [4.3, 6.17, 42.56], [8.46, 6.07, 42.56], [0.05, 1.92, 42.56], [4.26, 8.24, 41.09], [4.26, 4.0, 41.09], [0.01, 4.0, 41.09], [0.01, 8.24, 41.09], [6.43, 3.95, 39.62], [2.1, 4.03, 39.62], [2.18, 8.2, 39.62], [6.34, 8.28, 39.62], [6.38, 1.87, 38.11], [2.13, 1.87, 38.11], [2.13, 6.12, 38.11], [6.38, 6.12, 38.11], [4.23, 6.09, 36.56], [4.32, 1.93, 36.54], [8.43, 1.86, 36.64], [0.06, 6.16, 36.63], [4.3, 4.03, 35.07], [4.3, 8.24, 35.09], [8.4, 8.26, 35.27], [0.11, 4.0, 35.19], [6.47, 0.09, 33.57], [1.96, 8.12, 33.8], [2.2, 3.83, 33.61], [6.49, 3.93, 33.62], [1.62, 1.64, 32.29], [7.74, 2.13, 31.95]], "relaxed_positions_A": [[7.37, 2.92, 6.59], [1.12, 2.93, 6.59], [3.05, 8.48, 7.94], [5.44, 8.48, 7.94], [4.24, 5.4, 8.24], [4.24, 3.11, 8.33], [2.17, 6.41, 8.83], [6.36, 2.11, 8.73], [6.32, 6.41, 8.83], [2.13, 2.11, 8.73], [8.49, 7.28, 9.54], [8.49, 1.24, 9.54], [1.26, 4.26, 9.56], [7.23, 4.26, 9.55], [3.0, 7.23, 10.87], [5.48, 1.28, 10.86], [5.49, 7.22, 10.87], [3.01, 1.28, 10.86], [7.21, 4.24, 12.04], [1.28, 4.24, 12.04], [0.0, 1.23, 12.13], [0.0, 7.26, 12.13], [6.37, 2.12, 12.96], [2.12, 6.37, 12.96], [2.12, 2.12, 12.96], [6.37, 6.37, 12.96], [4.25, 3.01, 13.79], [4.25, 5.48, 13.79], [5.54, 0.0, 13.85], [2.95, 0.0, 13.85], [7.26, 2.95, 15.08], [1.23, 5.54, 15.08], [1.23, 2.95, 15.08], [7.26, 5.54, 15.08], [2.95, 0.0, 16.31], [5.54, 0.0, 16.31], [4.25, 5.48, 16.37], [4.25, 3.01, 16.37], [2.12, 6.37, 17.2], [6.37, 2.12, 17.2], [6.37, 6.37, 17.2], [2.12, 2.12, 17.2], [0.0, 7.26, 18.03], [0.0, 1.23, 18.03], [1.29, 4.25, 18.09], [7.2, 4.25, 18.09], [3.01, 7.2, 19.33], [5.48, 1.29, 19.33], [5.48, 7.2, 19.33], [3.01, 1.29, 19.33], [7.2, 4.25, 20.56], [1.29, 4.25, 20.56], [0.0, 1.23, 20.62], [0.0, 7.26, 20.62], [6.37, 2.12, 21.45], [2.12, 6.37, 21.45], [2.12, 2.12, 21.45], [6.37, 6.37, 21.45], [4.25, 3.01, 22.28], [4.25, 5.48, 22.28], [5.54, 0.0, 22.34], [2.95, 8.49, 22.34], [7.26, 2.95, 23.57], [1.23, 5.54, 23.57], [1.23, 2.95, 23.57], [7.26, 5.54, 23.57], [2.95, 0.0, 24.81], [5.54, 0.0, 24.81], [4.25, 5.48, 24.87], [4.25, 3.01, 24.87], [2.12, 6.37, 25.7], [6.37, 2.12, 25.7], [6.37, 6.37, 25.7], [2.12, 2.12, 25.7], [0.0, 7.26, 26.52], [8.49, 1.23, 26.49], [1.29, 4.25, 26.64], [7.2, 4.25, 26.65], [3.02, 7.2, 27.81], [5.49, 1.27, 27.79], [5.49, 7.21, 27.83], [3.04, 1.27, 27.77], [7.26, 4.26, 29.17], [1.27, 4.27, 29.14], [0.02, 1.24, 29.04], [0.02, 7.29, 29.1], [6.4, 2.09, 29.91], [2.14, 6.43, 29.96], [2.16, 2.12, 29.82], [6.41, 6.41, 30.0], [4.28, 3.14, 30.31], [4.28, 5.4, 30.49], [5.52, 0.03, 30.88], [2.94, 0.1, 30.82], [1.27, 5.9, 32.16], [7.3, 6.15, 32.27], [6.36, 6.95, 53.76], [2.32, 7.77, 54.88], [4.87, 1.78, 54.54], [4.26, 5.92, 54.78], [0.14, 6.11, 54.56], [7.7, 2.0, 54.56], [4.14, 8.14, 53.15], [4.19, 3.87, 53.06], [8.38, 3.98, 53.07], [8.32, 8.41, 53.07], [6.35, 3.98, 51.52], [2.0, 4.01, 51.61], [2.03, 8.19, 51.61], [6.15, 8.27, 51.48], [6.29, 1.87, 50.04], [2.04, 1.87, 50.04], [2.04, 6.12, 50.04], [6.29, 6.12, 50.04], [4.12, 6.08, 48.54], [4.2, 1.92, 48.54], [8.37, 1.83, 48.54], [-0.04, 6.17, 48.54], [4.17, 4.0, 47.07], [4.17, 8.24, 47.07], [-0.08, 8.24, 47.07], [-0.08, 4.0, 47.07], [6.33, 8.2, 45.6], [2.0, 8.28, 45.6], [2.09, 3.95, 45.6], [6.25, 4.04, 45.6], [6.29, 6.12, 44.09], [2.04, 6.12, 44.09], [2.04, 1.87, 44.09], [6.29, 1.87, 44.09], [4.12, 1.83, 42.59], [4.2, 6.17, 42.59], [8.37, 6.08, 42.59], [-0.04, 1.92, 42.59], [4.17, 8.24, 41.12], [4.17, 4.0, 41.12], [-0.08, 4.0, 41.12], [-0.08, 8.24, 41.12], [6.33, 3.95, 39.65], [2.0, 4.04, 39.65], [2.09, 8.2, 39.65], [6.25, 8.28, 39.65], [6.29, 1.87, 38.14], [2.04, 1.87, 38.14], [2.04, 6.12, 38.14], [6.29, 6.12, 38.14], [4.14, 6.1, 36.6], [4.21, 1.94, 36.58], [8.35, 1.82, 36.65], [-0.04, 6.15, 36.67], [4.3, 4.05, 35.11], [4.09, 8.26, 35.09], [8.14, 8.2, 35.26], [0.09, 3.98, 35.2], [6.23, 0.28, 33.64], [1.76, 8.06, 33.86], [2.21, 3.81, 33.65], [6.49, 3.98, 33.6], [1.56, 1.6, 32.33], [7.72, 2.16, 31.96]], "largest_force_eV_per_A": 0.021}, "notes_on_the_results": {"warnings": ["Alone, the slab of IrAs₃ has states deep in its gap, as a face that isn't fully reconstructed does. Its bare levels, the dipole and the work may therefore be far from a real surface's, and so may the line-up where the crystals hardly bond.", "Cu₂ZnGeTe₄'s bare levels, and so the dipole, are those of its partly filled plane, and may be far from a real surface's. So may the line-up, where the crystals hardly bond.", "Spin–orbit coupling may close or invert Cu₂ZnGeTe₄'s gap, so its edges may be out by a few tenths of an eV.", "r²SCAN all but closes Cu₂ZnGeTe₄'s gap, so its edges are less sure.", "In r²SCAN's narrower gaps the two crystals' bands overlap, so charge that passes between them may make the offsets too small.", "The joined cell has rearranged, moving an atom of Ge in Cu₂ZnGeTe₄ by 1.5 Å, and another search could end elsewhere.", "Alone, the slab of Cu₂ZnGeTe₄ has rearranged, moving an atom of Ge by 3.1 Å. Its bare levels are that slab's, and the work is measured against it.", "The joined cell is the search's own, and wasn't started again from the lower bare film, so it may not be the lowest. A lower one would have a higher work, and could have another line-up and dipole.", "The comparison with measurements had each search's own bare slabs and joined cell, so it doesn't test a work that is found this way.", "The comparison with measurements had no search of the whole zone, and took every spin–orbit shift from r²SCAN, so it doesn't test how the edges of Cu₂ZnGeTe₄ are found here."]}, "run_times": ["structure search with the learned potential PET-MAD and D3 (160 atoms): 329 s on 16 vCPUs (AMD EPYC).", "r²SCAN+rVV10 potentials and edges of a bulk crystal in our DFT code, 2 runs (8 to 16 atoms): 7 to 10 s each on 16 vCPUs (AMD EPYC).", "HSE06 band edges of a bulk crystal in our DFT code, 2 runs (8 to 16 atoms): 16 to 31 s each on 16 vCPUs (AMD EPYC).", "r²SCAN+rVV10 relaxation of a slab in our DFT code, 3 runs (64 to 160 atoms): 139 to 1,483 s each on 16 vCPUs (AMD EPYC, Intel Xeon).", "r²SCAN+rVV10 single point of a slab in our DFT code (160 atoms): 603 s on 60 vCPUs (Intel Xeon).", "r²SCAN+rVV10 single point of a slab in our DFT code, 2 runs (64 to 96 atoms): 75 to 177 s each on 16 vCPUs (AMD EPYC).", "r²SCAN+rVV10 relaxation of the film that starts from the table's slab in our DFT code (64 atoms): 67 s on 16 vCPUs (Intel Xeon).", "r²SCAN+rVV10 single point of the film that starts from the table's slab in our DFT code (64 atoms): 128 s on 16 vCPUs (Intel Xeon).", "HSE06 band edges of IrAs₃, at listed points and over the zone, in our DFT code (16 atoms): 15 s on 16 vCPUs (AMD EPYC).", "HSE06 band edges of Cu₂ZnGeTe₄, at listed points and over the zone, in our DFT code (8 atoms): 28 s on 16 vCPUs (Intel Xeon).", "HSE06 band edges of Cu₂ZnGeTe₄ over the zone, without and with spin–orbit coupling, each started from r²SCAN, in our DFT code (8 atoms): 284 s on 16 vCPUs (Intel Xeon)."]}